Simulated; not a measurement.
{"film": "amorphous In–Ga–Zn oxide (In:Ga:Zn = 1:3:2)", "defect": "an added H₂ molecule", "series": "H₂ molecules in amorphous In–Ga–Zn oxide (In:Ga:Zn = 1:3:2), from site to site", "method": "Plane-wave PAW DFT in our DFT code, at the one k-point (¼, ¼, ¼) and at the film's own fixed lattice. r²SCAN found the structures, with the middle of a smooth cutoff at 330 eV in the searches and then at 540 eV. HSE06, DD-PBE0 and HISS are single points at those structures, at 510 eV. DD-PBE0 has 1/ε∞ = 0.294 of exact exchange, by the film's calculated ε∞, and HISS is a double range-separated hybrid. An even number of electrons was relaxed without spin, and then tested for a lower magnetic state in r²SCAN, but in the hybrids only at saddles with a narrow gap. \"HSE06, relaxed\" is no single point, but has each structure converged again in HSE06. At each charge DFT relaxed starting structures about the site, and for a full shell that stayed there a learned potential proposed more. The lowest form at the site was taken, which needn't be the lowest in the cell. Where hops were searched, it then settled, step by step, into any lower minimum that it reaches with its electrons kept, either over less than 0.2 eV or, if that minimum is no hop away, by a way no higher than its lowest hop. Values are for the settled form unless they say otherwise. Only intact H₂ was searched, and a split pair may lie lower. Its turning is treated as a harmonic vibration, which is crude in a wide void. A hop moves an O or H by over 1.5 Å to another site, or changes what an H is bonded to. It keeps any trapped electrons at every minimum and saddle on its way, and in r²SCAN has a barrier back of at least 0.15 eV. Its barrier is r²SCAN's highest saddle over the start, with no zero-point energy or correction for images. Where it has several, those within 0.1 eV of that one were tested too, and some lower ones, as where its prefactor is large. Its rate adds the waiting time over any of them that lengthens the wait by a quarter or more in some method. An untested one may still be the slowest. A rate is along that one way, and counts no time in any minimum but the start. A hop's end may fall further. A single hop may be undone, so these aren't the activation energies of diffusion. Climbing-image nudged elastic bands (NEBs) ran towards the likeliest neighbouring minima. A saddle was sought at each hump, and any that converged was relaxed down both sides, until saddles, or NEBs with no hump, joined the two ends, or a few rounds had run. The lowest hops found are given, with each sort of end in turn. Rates are from harmonic transition-state theory with quantum modes and no thermal expansion, times Skodje and Truhlar's tunnelling factor for a parabolic barrier. A prefactor is one saddle's rate divided by exp(−barrier/kT), so it includes the zero-point energy, which the barrier leaves out. Every method's rate has r²SCAN's prefactor, in which any other mode within 15 cm⁻¹ of zero counts as 15. The modes are the whole cell's, at the lower cutoff. Structures and charges are r²SCAN's. In, Ga and Zn count as bonded to O within 2.65, 2.35 and 2.5 Å, and to H within 2.45, 2.2 and 2.25. A bond to O is broken or made if it passes that by 0.15 Å on both sides. Coordinates are in Å from the O, the vacant site, the H or the middle of two H.", "film's_making": "The film is modelled by 8 cubic, periodic and stoichiometric cells of 168 atoms, with no surface and no hydrogen of their own. A learned potential cooled each from a melt, at 10 K/ps from 1,900 to 700 K, at no pressure. r²SCAN relaxed the cells to zero pressure, though a cube keeps a shear stress of about 1 GPa, and aged them: it put a vacancy (neutral, and +2) or a proton at each O, or a hydride beside each metal atom, relaxed, undid that and relaxed again, and kept any form that was over 0.04 eV lower with no O–O or metal–metal bond. A wider search can still find lower ones. A sputtered or ALD film isn't made so, and its structure may differ.", "known_errors": "At 34 sites r²SCAN's search was repeated with twice the effort and another seed. Of their 50 lowest barriers, 37 stayed within 0.05 eV. The rest moved by a median of 24%, and three several-fold, mostly as the defect began in another form. At the full cutoff and with opposite finite differences, 12 hops' r²SCAN prefactors moved by 0.08 of a decade (root mean square; 20%), but the harmonic approximation itself wasn't tested. Converged again in cells eight times as large, in r²SCAN at the lower cutoff, 61 barriers moved by 0.10 eV (root mean square; 12% of their mean), and most where the defect rearranges the film widely. Nine more had saddles whose filled level lay over r²SCAN's conduction edge or within 0.3 eV of it, and at least four of those ionised. Even with their electrons kept at the defect, the nine fell by 25% on average (17% in HSE06 at those structures), and two by over 75%. At the same structures, 31 r²SCAN barriers differed in VASP by 0.05 eV (root mean square; 6%). Against the RPA at the same structures, 36 barriers of defects with H were on average 12% lower in r²SCAN, and 7 to 8% in HSE06 and DD-PBE0, while HISS's scattered by 12%. For 24 of bare vacancies, the root mean square difference was 5% in HSE06 and DD-PBE0, 10% in r²SCAN and 14% in HISS.", "lab_check": "We found no measured barrier or rate that is known to be this defect's, so these values are unchecked. Models of films' anneals and transistors' drift that were built on like calculations have missed their tests against measurements.", "cell": {"atoms": "In12 Ga36 Zn24 O96", "side_Å": 12.84, "film's_density_g/cm³": 5.48}, "site": "cell 8, site 149, an O that was chosen beside its cell's widest void", "charges": [{"charge": "0", "start": {"hydrogen_is": "H₂", "hydrogen": [{"nearest_O_Å": 2.46, "other_H_Å": 0.743, "Bader_charge_e": 0.02}, {"nearest_O_Å": 2.369, "other_H_Å": 0.743, "Bader_charge_e": -0.04}]}, "search": "33 relaxations at neighbouring places, 23 NEBs and 26 saddles", "hops": [{"hop": "H₂ moves to another place", "saddles_on_the_way": 1, "H_moves_Å": [5.05, 4.89], "film's_change": {"furthest_move": "O by 0.54 Å", "move_over_0.5_Å": "1 O and 1 Zn", "bonds_broken": "2 Zn–O", "bonds_made": "1 Zn–O"}, "saddle": {"its_unstable_mode_moves_most": "H", "hydrogen": [{"nearest_O_Å": 2.154, "its_metals": "Zn at 2.08 Å (3 O)", "other_H_Å": 0.749, "Bader_charge_e": -0.02}, {"nearest_O_Å": 2.025, "its_metals": "In at 2.37 Å (5 O)", "other_H_Å": 0.749, "Bader_charge_e": 0.0}], "atoms_within_3.5_Å_of_the_moving_H_xyz": "H 0.00 0.00 0.00; H -0.51 -0.30 0.46; O 0.48 1.76 -0.88; Zn 0.10 -2.29 0.28; In -1.51 0.86 -1.62; O 2.38 -0.33 0.38; Ga 2.18 1.37 -0.20; O 0.17 -1.67 1.98; O -2.71 -0.27 -0.34; Zn 1.79 -0.69 2.32; O -1.03 -0.89 -2.72; Ga -0.52 3.11 0.04; Ga -2.81 -0.08 1.51; O -2.12 2.44 -0.38; O 1.63 -2.80 -0.75; O -2.13 1.40 2.33", "imaginary_wavenumber_cm⁻¹": 256}, "end": {"hydrogen_is": "H₂", "hydrogen": [{"nearest_O_Å": 1.987, "other_H_Å": 0.746, "Bader_charge_e": 0.02}, {"nearest_O_Å": 2.226, "other_H_Å": 0.746, "Bader_charge_e": -0.05}]}, "end_over_the_start_eV": {"r²SCAN": 0.49, "HSE06": 0.49, "DD-PBE0": 0.49, "HISS": 0.48, "HSE06, relaxed": 0.49}, "barrier_eV": {"r²SCAN": 0.7, "HSE06": 0.7, "DD-PBE0": 0.69, "HISS": 0.67, "HSE06, relaxed": 0.7}, "barrier's_range_across_methods": {"eV": 0.03, "percent_of_their_mean": 5}, "zero-point_change_eV": 0.01, "rates": {"100 °C": {"prefactor_THz": 4.1, "log10_of_the_rate_per_second": {"r²SCAN": 3.2, "HSE06": 3.2, "DD-PBE0": 3.3, "HISS": 3.6, "HSE06, relaxed": 3.1}, "range_in_decades": 0.5, "H's_rate_over_D's": 1.3}, "250 °C": {"prefactor_THz": 4.5, "log10_of_the_rate_per_second": {"r²SCAN": 5.9, "HSE06": 5.9, "DD-PBE0": 6.0, "HISS": 6.2, "HSE06, relaxed": 5.9}, "range_in_decades": 0.3, "H's_rate_over_D's": 1.4}, "400 °C": {"prefactor_THz": 4.6, "log10_of_the_rate_per_second": {"r²SCAN": 7.4, "HSE06": 7.4, "DD-PBE0": 7.5, "HISS": 7.7, "HSE06, relaxed": 7.4}, "range_in_decades": 0.3, "H's_rate_over_D's": 1.4}}}, {"hop": "from H₂ to one H on metal and a hydroxyl", "saddles_on_the_way": 1, "H_moves_Å": [1.83, 2.2], "film's_change": {"furthest_move": "Zn by 0.88 Å", "move_over_0.5_Å": "2 Zn and 3 O", "bonds_broken": "3 Zn–O", "bonds_made": "1 Ga–O and 2 Zn–O"}, "saddle": {"its_unstable_mode_moves_most": "H", "hydrogen": [{"nearest_O_Å": 1.386, "next_O_Å": 2.58, "between_those_O_Å": 2.75, "nearest_O's_metals": "Ga at 1.83 Å (4 O), Ga at 1.83 Å (4 O)", "its_metals": "Zn at 1.91 Å (3 O)", "other_H_Å": 0.896, "Bader_charge_e": 0.32}, {"nearest_O_Å": 2.279, "its_metals": "Zn at 1.79 Å (3 O)", "other_H_Å": 0.896, "Bader_charge_e": -0.33}], "atoms_within_3.5_Å_of_the_moving_H_xyz": "H 0.00 0.00 0.00; H -0.49 0.74 -0.13; O 0.73 -1.12 0.34; Zn -1.58 -0.02 1.07; Ga 2.30 -0.21 0.60; O -1.95 -1.69 0.09; O 1.65 1.30 1.51; Ga -0.29 -2.57 -0.10; O -2.20 0.84 -1.90; O -1.07 0.35 2.81; O 3.06 0.35 -0.99; O -0.54 3.22 0.53; Ga 1.22 2.95 0.90; In -2.29 2.52 -0.55; Zn 0.74 0.91 3.27"}, "end": {"hydrogen_is": "one H on metal and a hydroxyl", "hydrogen": [{"nearest_O_Å": 0.98, "next_O_Å": 2.53, "between_those_O_Å": 2.77, "nearest_O's_metals": "Ga at 1.90 Å (4 O), Ga at 1.92 Å (4 O)", "other_H_Å": 1.675, "Bader_charge_e": 0.57}, {"nearest_O_Å": 2.49, "its_metals": "Zn at 1.63 Å (3 O), In at 2.02 Å (5 O)", "other_H_Å": 1.675, "Bader_charge_e": -0.45}]}, "end_over_the_start_eV": {"r²SCAN": 0.38, "HSE06": 0.34, "DD-PBE0": 0.35, "HISS": 0.44, "HSE06, relaxed": 0.34}, "barrier_eV": {"r²SCAN": 0.85, "HSE06": 0.9, "DD-PBE0": 0.93, "HISS": 1.07, "HSE06, relaxed": 0.9}, "barrier's_range_across_methods": {"eV": 0.22, "percent_of_their_mean": 24}, "notes": ["It has no rates, as the start or the saddle has another imaginary mode, or the saddle none."]}, {"hop": "from H₂ to one H on metal and a hydroxyl", "saddles_on_the_way": 1, "H_moves_Å": [1.6, 2.16], "film's_change": {"furthest_move": "Ga by 0.84 Å", "move_over_0.5_Å": "1 Ga, 2 Zn and 2 O", "bonds_broken": "1 Ga–O and 2 Zn–O", "bonds_made": "2 Ga–O and 2 Zn–O"}, "saddle": {"its_unstable_mode_moves_most": "O", "hydrogen": [{"nearest_O_Å": 1.371, "next_O_Å": 2.63, "between_those_O_Å": 2.82, "nearest_O's_metals": "Ga at 1.84 Å (4 O), Zn at 1.87 Å (4 O)", "other_H_Å": 0.937, "Bader_charge_e": 0.34}, {"nearest_O_Å": 2.291, "its_metals": "Zn at 1.88 Å (3 O)", "other_H_Å": 0.937, "Bader_charge_e": -0.36}], "moving_O's_metals": "Ga at 1.84 Å (4 O), Zn at 1.87 Å (4 O)", "atoms_within_3.5_Å_of_the_moving_O_xyz": "O 0.00 0.00 0.00; H -1.36 0.16 0.13; Ga -0.06 -0.76 1.67; Zn 0.78 1.62 -0.50; H -2.24 0.21 0.43; O -0.74 0.74 2.62; O -1.47 -1.93 1.81; O 0.31 -2.29 -2.07; O -0.24 3.13 0.47; Ga 2.03 -2.09 -1.38; O 1.35 -1.40 2.59; Ga -1.09 2.40 1.96; O -2.08 1.65 -2.04; O 0.30 2.65 -2.22; O 2.68 -0.53 -2.16", "imaginary_wavenumber_cm⁻¹": 701}, "end": {"hydrogen_is": "one H on metal and a hydroxyl", "hydrogen": [{"nearest_O_Å": 0.982, "next_O_Å": 1.86, "between_those_O_Å": 2.8, "nearest_O's_metals": "Ga at 1.89 Å (4 O), Zn at 1.92 Å (4 O)", "other_H_Å": 3.817, "Bader_charge_e": 0.62}, {"nearest_O_Å": 2.452, "its_metals": "Zn at 1.59 Å (3 O), In at 1.92 Å (5 O)", "other_H_Å": 3.817, "Bader_charge_e": -0.43}]}, "end_over_the_start_eV": {"r²SCAN": -0.35, "HSE06": -0.47, "DD-PBE0": -0.5, "HISS": -0.52, "HSE06, relaxed": -0.47}, "barrier_eV": {"r²SCAN": 0.98, "HSE06": 0.99, "DD-PBE0": 1.02, "HISS": 1.15, "HSE06, relaxed": 0.99}, "barrier's_range_across_methods": {"eV": 0.17, "percent_of_their_mean": 17}, "zero-point_change_eV": -0.04, "rates": {"100 °C": {"prefactor_THz": 17.0, "log10_of_the_rate_per_second": {"r²SCAN": 0.1, "HSE06": -0.2, "DD-PBE0": -0.6, "HISS": -2.3, "HSE06, relaxed": -0.1}, "range_in_decades": 2.4, "H's_rate_over_D's": 2.5}, "250 °C": {"prefactor_THz": 7.8, "log10_of_the_rate_per_second": {"r²SCAN": 3.5, "HSE06": 3.3, "DD-PBE0": 3.0, "HISS": 1.8, "HSE06, relaxed": 3.4}, "range_in_decades": 1.7, "H's_rate_over_D's": 2.2}, "400 °C": {"prefactor_THz": 5.0, "log10_of_the_rate_per_second": {"r²SCAN": 5.4, "HSE06": 5.3, "DD-PBE0": 5.0, "HISS": 4.1, "HSE06, relaxed": 5.3}, "range_in_decades": 1.3, "H's_rate_over_D's": 2.0}}}]}], "note_on_the_runs": "A run of rough relaxations has up to four, with the time of all and the steps of the longest.", "run_times": ["rough r²SCAN relaxations of a search, in our DFT code, 9 runs (170 atoms): 136 to 646 s each on 8 vCPUs (AMD EPYC).", "rough r²SCAN bands, with their saddles and descents, in our DFT code, 23 runs (170 atoms): 741 to 3,618 s each on 8 vCPUs (AMD EPYC, Intel Xeon).", "r²SCAN saddle search and single point, in our DFT code, 3 runs (170 atoms): 260 to 300 s each on 8 vCPUs (AMD EPYC, Intel Xeon).", "single points in HSE06, DD-PBE0, HISS, with the search for lower states, in our DFT code, 6 runs (170 atoms): 38 to 65 s each on one H200.", "HSE06 saddle search and single point, in our DFT code, 2 runs (170 atoms): 31 to 49 s each on one H200.", "r²SCAN relaxation and single point, in our DFT code, 3 runs (170 atoms): 223 to 249 s each on 8 vCPUs (AMD EPYC).", "HSE06 relaxation and single point, in our DFT code, 3 runs (170 atoms): 20 to 32 s each on one H200.", "the whole cell's rough r²SCAN force constants, by finite differences, in our DFT code, 4 runs (170 atoms): 178 to 214 s each on one H200.", "HSE06 saddle search and single point, in our DFT code (170 atoms): 25 s on one H100."]}